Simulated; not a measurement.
{"material": "I4₁/a ZrGeO₄(001) on Pnma ScAlO₃(100)", "family": "junctions of semiconductors and insulators", "design": {"substrate": "ScAlO3", "film": "ZrGeO4", "fit": 1}, "method": "One abrupt interface between two stoichiometric slabs in vacuum, at 0 K, with the film strained to the substrate. Indices are on the axes of each space group's standard setting. Each crystal was relaxed beforehand in r²SCAN+rVV10 in VASP. The learned potential PET-MAD ranked its faces and endings, and with D3 chose the arrangement, and but for magnetic metals and some other magnets set the film's thinning and inner displacements and each slab's far face, which DFT holds as they are. r²SCAN+rVV10 in our DFT code (PAW, 480 eV, dipole correction) relaxed up to 6 Å on each side of the interface, and the same atoms of each slab alone, for up to three pairs of endings. The values are those of the pair with the highest work of separation less the cost of its two cuts, which is the potential's less what the bare slabs gain in DFT. Band edges are those of the unstrained bulk crystals in HSE06, plus any spin–orbit shift from r²SCAN in VASP, lined up by the atoms' potentials in each slab's middle, and followed to the interface along any field there.", "check_against_measurements": {"summary": "The valence offsets were compared with published measurements on 103 pairs, whatever face was measured, and the conduction offsets on 40, many of them derived from measured gaps. They were 0.91 and 0.93 eV off (root mean square). Half of the valence offsets were within 0.38 eV, but 19 missed by over 1 eV, and the worst by 3.9 eV. Sorted afterwards, those with a face that is said to be made neutral by a partly filled plane, or with a warning of a field, did no better than predicting no change, and those with a gap of over 6 eV were about 1.2 eV off. The work and the dipole are unchecked. About a fifth of the library was added after this comparison: most of its magnets, ordered alloys and semimetals, every crystal of over 24 atoms, and those with Pr, Nd or a noble gas.", "properties": {"valence offset": {"bar": "missed, with a mean error in a change of 0.92 eV, against a bar of 0.35 and 1.76 for predicting no change", "least_change_taken_as_resolved": "0.95 eV"}, "conduction offset": {"bar": "missed, with a mean error in a change of 0.70 eV, against a bar of 0.35 and 1.42 for predicting no change", "least_change_taken_as_resolved": "0.95 eV"}}}, "known_limit": "Our DFT code often warns that a k-mesh, which is shifted off Γ, lacks the crystal's symmetry. For 107 bulk crystals with that warning, the HSE06 gaps were within 0.1 eV of VASP's. Its effect on the slabs is untested.", "warnings": ["Nothing tests how far the two crystals would react in time, or whether this interface could be grown. Other faces, endings or oxygen contents can give very different values."], "caution": "Some of these results are doubtful; see the notes after them.", "substrate": {"formula": "ScAlO3", "space_group": "Pnma", "lattice_lengths_A": [5.224, 7.183, 4.926], "face": "(100)", "cells_in_the_ending": 1, "outer_planes_before_relaxing": "O₂, ScO at 0.7 Å, Al₂O at 1.1 Å, Sc at 1.4 Å", "on_the_relaxed_bare_face": "each element's outermost atom lies at a depth of 0.0 Å for O, 0.6 Å for Sc and 0.9 Å for Al", "hse06_gap_eV": 6.54, "r2scan_rvv10_gap_without_spin_orbit_coupling_eV": 5.15, "spin_orbit_coupling_included": false, "bare_ionisation_energy_eV": 7.93, "bare_electron_affinity_eV": 1.39}, "film": {"formula": "ZrGeO4", "space_group": "I4_1/a", "lattice_lengths_A": [4.869, 4.869, 10.553], "face": "(001)", "cells_in_the_ending": 1, "outer_planes_before_relaxing": "O₂, ZrGe at 0.9 Å, O₂ at 1.7 Å, O₂ at 2.6 Å", "on_the_relaxed_bare_face": "each element's outermost atom lies at a depth of 0.0 Å for O, 0.7 Å for Ge and 1.0 Å for Zr", "note": "The lattice lengths are the unstrained crystal's, and the bare levels the strained film's.", "hse06_gap_eV": 5.82, "r2scan_rvv10_gap_without_spin_orbit_coupling_eV": 4.63, "spin_orbit_coupling_included": true, "bare_ionisation_energy_eV": 8.81, "bare_electron_affinity_eV": 2.99}, "fit": "3 cells of ZrGeO₄(001) on 2 of ScAlO₃(100), with [100] along [001], in 70.8 Å² and 266 atoms; the film is strained by +1.2% and −1.6% in the plane and +0.4% along its normal", "values": {"valence_offset_eV": -0.74, "conduction_offset_eV": -1.46, "work_of_separation_J_per_m2": 1.56, "shortest_distance_across_A": 1.92, "interface_dipole_eV": 0.14, "alignment": "staggered (type II), with the lower conduction edge in ZrGeO₄ and the higher valence edge in ScAlO₃"}, "standard_errors": {}, "definitions": {"valence_offset_eV": "The film's valence edge less the substrate's.", "conduction_offset_eV": "The film's conduction edge less the substrate's.", "work_of_separation_J_per_m2": "The energy to part the interface into two relaxed slabs, with the film still strained.", "shortest_distance_across_A": "The shortest distance between an atom of the substrate and one of the film.", "interface_dipole_eV": "How far joining raises the film's levels against the substrate's, from where a common vacuum level puts them."}, "search": ["the learned potential PET-MAD, with D3's dispersion, relaxed 32 placings, and has a work of separation of 1.64 J/m² for this one", "ScAlO₃ ends, before relaxing and in one cell of its face, in O₂, ScO at 0.7 Å, Al₂O at 1.1 Å, Sc at 1.4 Å", "ZrGeO₄ ends, before relaxing and in one cell of its face, in O₂, ZrGe at 0.9 Å, O₂ at 1.7 Å, O₂ at 2.6 Å"], "other_endings": [], "bonding": "shortest distance across 1.92 Å (O–Al, the film's atom first); contacts within 1.17 times their covalent radii and 0.7 Å of both atoms' shortest: O–Al 4.2 per nm² at 1.92–1.97 Å, O–Sc 5.7 per nm² at 2.04–2.27 Å, Zr–O 5.7 per nm² at 2.06–2.21 Å", "structure": {"cell_A": [[4.926, 0.0, 0.0], [0.0, 14.366, 0.0], [0.0, 0.0, 50.4]], "symbols": "O O Sc O Al Al O Sc O O O O Sc O Al Al O Sc O O O O Sc O Al Al O Sc O O O O Sc O Al Al O Sc O O O O Sc O Al Al O Sc O O O O Sc O Al Al O Sc O O O O Sc O Al Al O Sc O O O O Sc O Al Al O Sc O O O O Sc O Al Al O Sc O O O O Sc O Al Al O Sc O O O O Sc O Al Al O Sc O O O O Sc O Al Al O Sc O O O O Sc O Al Al O Sc O O O O Sc O Al Al O Sc O O O O Zr Ge O O O O Zr Ge O O O O Zr Ge O O O O Zr Ge O O O O Zr Ge O O O O Zr Ge O O O O Zr Ge O O O O Zr Ge O O O O Zr Ge O O O O Zr Ge O O O O Zr Ge O O O O Zr Ge O O O O Zr Ge O O O O Zr Ge O O O O Zr Ge O O O O Zr Ge O O O O Zr Ge O O O O Zr Ge O O O O Zr Ge O O O O Zr Ge O O O O Zr Ge O O", "substrate_atoms": 140, "positions_from_the_learned_potential_A": [[3.26, 3.43, 7.09], [3.26, 0.16, 7.09], [2.61, 5.39, 7.69], [0.54, 1.8, 7.62], [4.82, 0.12, 8.04], [4.82, 3.47, 8.04], [4.58, 5.39, 8.02], [2.49, 1.8, 8.09], [1.48, 4.02, 8.93], [1.48, 6.75, 8.93], [4.0, 3.17, 9.61], [4.0, 0.42, 9.61], [0.15, 5.39, 10.18], [1.85, 1.8, 10.28], [2.45, 0.03, 10.53], [2.45, 3.56, 10.53], [3.04, 5.39, 10.71], [4.83, 1.8, 10.94], [0.96, 4.04, 11.57], [0.96, 6.74, 11.58], [3.4, 3.16, 12.14], [3.4, 0.43, 12.14], [2.36, 5.39, 12.79], [0.59, 1.8, 12.93], [0.0, 0.0, 13.16], [0.0, 3.59, 13.16], [4.34, 5.39, 13.38], [2.57, 1.8, 13.52], [1.52, 4.03, 14.18], [1.52, 6.75, 14.18], [3.98, 3.16, 14.75], [3.98, 0.43, 14.75], [0.1, 5.39, 15.4], [1.88, 1.8, 15.54], [2.46, 0.0, 15.77], [2.46, 3.59, 15.77], [3.05, 5.39, 15.99], [4.82, 1.8, 16.13], [0.94, 4.03, 16.79], [0.94, 6.75, 16.79], [3.4, 3.16, 17.36], [3.4, 0.43, 17.36], [2.36, 5.39, 18.02], [0.59, 1.8, 18.16], [0.0, 0.0, 18.38], [0.0, 3.59, 18.38], [4.34, 5.39, 18.61], [2.57, 1.8, 18.75], [1.52, 4.03, 19.4], [1.52, 6.75, 19.4], [3.95, 3.14, 19.98], [3.95, 0.44, 19.92], [0.11, 5.45, 20.65], [1.88, 1.8, 20.74], [2.44, 0.0, 20.95], [2.46, 3.62, 21.01], [3.07, 5.37, 21.29], [4.84, 1.74, 21.25], [0.88, 3.98, 21.88], [1.0, 6.83, 22.03], [3.28, 3.19, 22.78], [3.26, 0.4, 22.55], [2.5, 5.28, 23.56], [0.43, 1.75, 23.22], [4.79, 14.34, 23.56], [0.01, 3.62, 23.38], [4.49, 5.36, 23.72], [2.25, 1.65, 23.98], [1.35, 3.68, 24.55], [1.87, 7.06, 24.57], [3.26, 10.62, 7.09], [3.26, 7.34, 7.09], [2.61, 12.57, 7.69], [0.54, 8.98, 7.62], [4.82, 7.3, 8.04], [4.82, 10.66, 8.04], [4.58, 12.57, 8.02], [2.49, 8.98, 8.09], [1.48, 11.2, 8.93], [1.48, 13.94, 8.93], [4.0, 10.35, 9.61], [4.0, 7.61, 9.61], [0.15, 12.57, 10.18], [1.85, 8.98, 10.28], [2.45, 7.21, 10.53], [2.45, 10.75, 10.53], [3.04, 12.57, 10.71], [4.83, 8.98, 10.94], [0.96, 11.22, 11.57], [0.96, 13.92, 11.58], [3.4, 10.34, 12.14], [3.4, 7.62, 12.14], [2.36, 12.57, 12.79], [0.59, 8.98, 12.93], [0.0, 7.18, 13.16], [0.0, 10.77, 13.16], [4.34, 12.57, 13.38], [2.57, 8.98, 13.52], [1.52, 11.21, 14.18], [1.52, 13.93, 14.18], [3.98, 10.34, 14.75], [3.98, 7.62, 14.75], [0.1, 12.57, 15.4], [1.88, 8.98, 15.54], [2.46, 7.18, 15.77], [2.46, 10.77, 15.77], [3.05, 12.57, 15.99], [4.82, 8.98, 16.13], [0.94, 11.21, 16.79], [0.94, 13.93, 16.79], [3.4, 10.34, 17.36], [3.4, 7.62, 17.36], [2.36, 12.57, 18.02], [0.59, 8.98, 18.16], [0.0, 7.18, 18.38], [0.0, 10.77, 18.38], [4.34, 12.57, 18.61], [2.57, 8.98, 18.75], [1.52, 11.21, 19.4], [1.52, 13.93, 19.4], [3.99, 10.32, 19.96], [4.0, 7.61, 19.99], [0.1, 12.54, 20.63], [1.92, 8.98, 20.84], [2.51, 7.15, 21.05], [2.49, 10.79, 20.98], [3.04, 12.57, 21.13], [4.83, 8.98, 21.43], [0.97, 11.2, 22.0], [0.86, 13.95, 21.92], [3.5, 10.37, 22.57], [3.54, 7.66, 22.61], [2.38, 12.69, 23.13], [0.48, 9.05, 23.6], [0.14, 7.1, 23.67], [0.07, 10.94, 23.66], [4.27, 12.62, 23.74], [2.48, 9.02, 23.73], [1.78, 11.34, 24.46], [1.39, 13.9, 24.59], [0.49, 4.56, 43.31], [2.62, 6.91, 43.31], [4.02, 5.73, 42.35], [1.56, 8.13, 42.57], [0.3, 7.25, 41.63], [2.81, 4.22, 41.63], [2.89, 6.57, 40.6], [0.22, 4.9, 40.6], [4.02, 3.34, 39.76], [1.55, 5.74, 39.79], [2.4, 4.45, 38.92], [0.71, 7.02, 38.92], [3.17, 7.01, 38.0], [4.87, 4.46, 37.99], [1.56, 8.13, 37.13], [4.02, 5.74, 37.11], [2.7, 4.92, 36.25], [0.4, 6.56, 36.25], [0.41, 4.16, 35.34], [2.71, 7.31, 35.34], [1.55, 5.74, 34.47], [4.02, 8.13, 34.48], [4.86, 6.85, 33.6], [3.17, 4.62, 33.6], [0.7, 4.61, 32.7], [2.4, 6.85, 32.7], [4.02, 5.74, 31.83], [1.55, 8.13, 31.82], [0.24, 7.31, 30.96], [2.87, 4.16, 30.96], [2.84, 6.57, 30.11], [0.27, 4.89, 30.04], [4.09, 3.3, 29.21], [1.59, 5.71, 29.21], [2.54, 4.47, 28.38], [0.65, 6.97, 28.36], [3.0, 6.92, 27.55], [0.17, 4.66, 27.3], [1.42, 7.91, 26.57], [4.01, 5.84, 26.58], [2.96, 4.82, 25.7], [4.65, 7.14, 25.59], [0.49, 14.13, 43.31], [2.62, 2.13, 43.31], [4.02, 0.95, 42.35], [1.56, 3.34, 42.57], [0.3, 2.46, 41.63], [2.81, 13.8, 41.63], [2.89, 1.78, 40.6], [0.22, 0.11, 40.6], [4.02, 12.92, 39.76], [1.55, 0.95, 39.79], [2.4, 14.03, 38.92], [0.71, 2.23, 38.92], [3.17, 2.22, 38.0], [4.87, 14.04, 37.99], [1.56, 3.34, 37.13], [4.02, 0.95, 37.11], [2.7, 0.13, 36.25], [0.4, 1.77, 36.25], [0.41, 13.74, 35.34], [2.71, 2.52, 35.34], [1.55, 0.95, 34.47], [4.02, 3.34, 34.48], [4.86, 2.06, 33.6], [3.17, 14.19, 33.6], [0.7, 14.19, 32.7], [2.4, 2.07, 32.7], [4.02, 0.95, 31.83], [1.55, 3.34, 31.82], [0.24, 2.52, 30.96], [2.87, 13.74, 30.96], [2.91, 1.78, 30.05], [0.22, 0.12, 29.97], [3.93, 12.98, 29.08], [1.61, 0.92, 29.21], [2.42, 14.09, 28.25], [0.84, 2.28, 28.39], [3.49, 2.33, 27.28], [4.83, 13.87, 27.21], [1.72, 3.46, 26.63], [4.51, 1.08, 26.51], [3.77, 0.75, 24.99], [1.16, 1.66, 25.96], [0.49, 9.35, 43.31], [2.62, 11.7, 43.31], [4.02, 10.52, 42.35], [1.56, 12.92, 42.57], [0.3, 12.04, 41.63], [2.81, 9.01, 41.63], [2.89, 11.36, 40.6], [0.22, 9.69, 40.6], [4.02, 8.13, 39.76], [1.55, 10.52, 39.79], [2.4, 9.24, 38.92], [0.71, 11.81, 38.92], [3.17, 11.8, 38.0], [4.87, 9.25, 37.99], [1.56, 12.92, 37.13], [4.02, 10.52, 37.11], [2.7, 9.7, 36.25], [0.4, 11.35, 36.25], [0.41, 8.95, 35.34], [2.71, 12.1, 35.34], [1.55, 10.53, 34.47], [4.02, 12.92, 34.48], [4.86, 11.64, 33.6], [3.17, 9.4, 33.6], [0.7, 9.4, 32.7], [2.4, 11.64, 32.7], [4.02, 10.52, 31.83], [1.55, 12.92, 31.82], [0.24, 12.1, 30.96], [2.87, 8.95, 30.96], [2.81, 11.39, 29.96], [0.25, 9.68, 30.06], [4.0, 8.12, 29.25], [1.46, 10.59, 29.16], [2.42, 9.36, 28.26], [0.44, 11.66, 28.19], [2.83, 11.77, 27.22], [4.81, 9.11, 27.48], [1.19, 12.45, 26.12], [3.65, 10.27, 26.79], [2.65, 9.27, 25.73], [4.73, 10.96, 25.59]], "relaxed_positions_A": [[3.26, 3.43, 7.09], [3.26, 0.16, 7.09], [2.61, 5.39, 7.69], [0.54, 1.8, 7.62], [4.82, 0.12, 8.04], [4.82, 3.47, 8.04], [4.58, 5.39, 8.02], [2.49, 1.8, 8.09], [1.48, 4.02, 8.93], [1.48, 6.75, 8.93], [4.0, 3.17, 9.61], [4.0, 0.42, 9.61], [0.15, 5.39, 10.18], [1.85, 1.8, 10.28], [2.45, 0.03, 10.53], [2.45, 3.56, 10.53], [3.04, 5.39, 10.71], [4.83, 1.8, 10.94], [0.96, 4.04, 11.57], [0.96, 6.74, 11.58], [3.4, 3.16, 12.14], [3.4, 0.43, 12.14], [2.36, 5.39, 12.79], [0.59, 1.8, 12.93], [0.0, 0.0, 13.16], [0.0, 3.59, 13.16], [4.34, 5.39, 13.38], [2.57, 1.8, 13.52], [1.52, 4.03, 14.18], [1.52, 6.75, 14.18], [3.98, 3.16, 14.75], [3.98, 0.43, 14.75], [0.1, 5.39, 15.4], [1.88, 1.8, 15.54], [2.46, 0.0, 15.77], [2.46, 3.59, 15.77], [3.05, 5.39, 15.99], [4.82, 1.8, 16.13], [0.94, 4.03, 16.79], [0.94, 6.75, 16.79], [3.4, 3.16, 17.36], [3.4, 0.43, 17.36], [2.36, 5.39, 18.02], [0.59, 1.8, 18.16], [0.0, 0.0, 18.38], [0.0, 3.59, 18.38], [4.34, 5.39, 18.61], [2.57, 1.8, 18.75], [1.52, 4.03, 19.4], [1.52, 6.75, 19.4], [3.96, 3.14, 19.99], [3.95, 0.43, 19.93], [0.11, 5.45, 20.64], [1.88, 1.8, 20.75], [2.43, 0.0, 20.95], [2.46, 3.62, 21.01], [3.07, 5.37, 21.29], [4.84, 1.73, 21.25], [0.89, 4.0, 21.9], [1.01, 6.82, 22.05], [3.27, 3.19, 22.79], [3.26, 0.4, 22.56], [2.48, 5.27, 23.54], [0.42, 1.75, 23.22], [4.78, 14.34, 23.57], [0.0, 3.63, 23.38], [4.48, 5.37, 23.71], [2.24, 1.64, 24.0], [1.31, 3.69, 24.58], [1.86, 7.05, 24.59], [3.26, 10.62, 7.09], [3.26, 7.34, 7.09], [2.61, 12.57, 7.69], [0.54, 8.98, 7.62], [4.82, 7.3, 8.04], [4.82, 10.66, 8.04], [4.58, 12.57, 8.02], [2.49, 8.98, 8.09], [1.48, 11.2, 8.93], [1.48, 13.94, 8.93], [4.0, 10.35, 9.61], [4.0, 7.61, 9.61], [0.15, 12.57, 10.18], [1.85, 8.98, 10.28], [2.45, 7.21, 10.53], [2.45, 10.75, 10.53], [3.04, 12.57, 10.71], [4.83, 8.98, 10.94], [0.96, 11.22, 11.57], [0.96, 13.92, 11.58], [3.4, 10.34, 12.14], [3.4, 7.62, 12.14], [2.36, 12.57, 12.79], [0.59, 8.98, 12.93], [0.0, 7.18, 13.16], [0.0, 10.77, 13.16], [4.34, 12.57, 13.38], [2.57, 8.98, 13.52], [1.52, 11.21, 14.18], [1.52, 13.93, 14.18], [3.98, 10.34, 14.75], [3.98, 7.62, 14.75], [0.1, 12.57, 15.4], [1.88, 8.98, 15.54], [2.46, 7.18, 15.77], [2.46, 10.77, 15.77], [3.05, 12.57, 15.99], [4.82, 8.98, 16.13], [0.94, 11.21, 16.79], [0.94, 13.93, 16.79], [3.4, 10.34, 17.36], [3.4, 7.62, 17.36], [2.36, 12.57, 18.02], [0.59, 8.98, 18.16], [0.0, 7.18, 18.38], [0.0, 10.77, 18.38], [4.34, 12.57, 18.61], [2.57, 8.98, 18.75], [1.52, 11.21, 19.4], [1.52, 13.93, 19.4], [3.99, 10.32, 19.98], [4.0, 7.61, 20.0], [0.1, 12.54, 20.62], [1.92, 8.98, 20.85], [2.51, 7.15, 21.04], [2.49, 10.79, 20.98], [3.04, 12.57, 21.14], [4.83, 8.99, 21.43], [0.97, 11.19, 22.0], [0.86, 13.95, 21.93], [3.49, 10.37, 22.59], [3.55, 7.65, 22.61], [2.38, 12.7, 23.14], [0.47, 9.05, 23.61], [0.14, 7.1, 23.67], [0.07, 10.95, 23.66], [4.27, 12.62, 23.75], [2.48, 9.01, 23.72], [1.77, 11.36, 24.48], [1.39, 13.92, 24.6], [0.49, 4.56, 43.33], [2.61, 6.92, 43.33], [4.01, 5.74, 42.37], [1.55, 8.14, 42.59], [0.3, 7.26, 41.65], [2.8, 4.23, 41.65], [2.88, 6.58, 40.62], [0.22, 4.9, 40.62], [4.01, 3.35, 39.79], [1.55, 5.74, 39.81], [2.39, 4.46, 38.94], [0.7, 7.03, 38.94], [3.16, 7.02, 38.02], [4.86, 4.47, 38.02], [1.55, 8.14, 37.15], [4.01, 5.74, 37.14], [2.7, 4.92, 36.27], [0.4, 6.56, 36.27], [0.4, 4.17, 35.36], [2.7, 7.32, 35.37], [1.55, 5.74, 34.49], [4.01, 8.14, 34.5], [4.86, 6.86, 33.62], [3.16, 4.62, 33.62], [0.7, 4.62, 32.72], [2.4, 6.86, 32.72], [4.01, 5.74, 31.85], [1.55, 8.14, 31.84], [0.24, 7.32, 30.98], [2.86, 4.17, 30.98], [2.83, 6.58, 30.13], [0.27, 4.9, 30.06], [4.08, 3.31, 29.22], [1.59, 5.72, 29.21], [2.54, 4.47, 28.4], [0.63, 6.98, 28.38], [2.98, 6.9, 27.56], [0.16, 4.68, 27.33], [1.4, 7.91, 26.57], [4.0, 5.84, 26.58], [2.97, 4.79, 25.7], [4.63, 7.15, 25.6], [0.49, 14.14, 43.33], [2.61, 2.13, 43.33], [4.01, 0.95, 42.37], [1.55, 3.35, 42.59], [0.3, 2.47, 41.65], [2.8, 13.8, 41.65], [2.88, 1.79, 40.62], [0.22, 0.12, 40.62], [4.01, 12.92, 39.79], [1.55, 0.95, 39.81], [2.39, 14.03, 38.94], [0.7, 2.24, 38.94], [3.16, 2.23, 38.02], [4.86, 14.04, 38.02], [1.55, 3.35, 37.15], [4.01, 0.95, 37.14], [2.7, 0.13, 36.27], [0.4, 1.77, 36.27], [0.4, 13.74, 35.36], [2.7, 2.53, 35.37], [1.55, 0.95, 34.49], [4.01, 3.35, 34.5], [4.86, 2.07, 33.62], [3.16, 14.2, 33.62], [0.7, 14.2, 32.72], [2.4, 2.07, 32.72], [4.01, 0.95, 31.85], [1.55, 3.35, 31.84], [0.24, 2.53, 30.98], [2.86, 13.75, 30.98], [2.9, 1.78, 30.08], [0.22, 0.12, 30.01], [3.93, 12.98, 29.08], [1.6, 0.93, 29.23], [2.42, 14.1, 28.28], [0.83, 2.28, 28.41], [3.48, 2.33, 27.3], [4.82, 13.88, 27.23], [1.71, 3.47, 26.64], [4.5, 1.09, 26.53], [3.77, 0.74, 25.0], [1.15, 1.66, 25.99], [0.49, 9.35, 43.33], [2.61, 11.71, 43.33], [4.01, 10.53, 42.37], [1.55, 12.92, 42.59], [0.3, 12.04, 41.65], [2.8, 9.02, 41.65], [2.88, 11.37, 40.62], [0.22, 9.69, 40.62], [4.01, 8.14, 39.79], [1.55, 10.53, 39.81], [2.39, 9.24, 38.94], [0.7, 11.82, 38.94], [3.16, 11.8, 38.02], [4.86, 9.25, 38.02], [1.55, 12.92, 37.15], [4.01, 10.53, 37.14], [2.7, 9.71, 36.27], [0.4, 11.35, 36.27], [0.4, 8.96, 35.36], [2.7, 12.11, 35.37], [1.55, 10.53, 34.49], [4.01, 12.93, 34.5], [4.86, 11.65, 33.62], [3.16, 9.41, 33.62], [0.7, 9.41, 32.72], [2.4, 11.65, 32.72], [4.01, 10.53, 31.85], [1.55, 12.92, 31.84], [0.24, 12.11, 30.98], [2.86, 8.96, 30.98], [2.79, 11.4, 29.99], [0.24, 9.69, 30.09], [3.99, 8.13, 29.25], [1.45, 10.59, 29.17], [2.41, 9.35, 28.28], [0.43, 11.66, 28.21], [2.82, 11.77, 27.23], [4.79, 9.12, 27.49], [1.17, 12.46, 26.12], [3.64, 10.27, 26.79], [2.62, 9.26, 25.74], [4.72, 10.95, 25.6]], "largest_force_eV_per_A": 0.02}, "notes_on_the_results": {"warnings": ["The joined cell has rearranged, moving an atom of O in ZrGeO₄ by 1.4 Å, and another search could end elsewhere."]}, "run_times": ["structure search with the learned potential PET-MAD and D3 (266 atoms): 1,025 s on 16 vCPUs (AMD EPYC).", "r²SCAN+rVV10 potentials and edges of a bulk crystal in our DFT code, 2 runs (12 to 20 atoms): 5 to 6 s each on 16 vCPUs (AMD EPYC).", "HSE06 band edges of a bulk crystal in our DFT code, 2 runs (12 to 20 atoms): 11 to 14 s each on 16 vCPUs (AMD EPYC).", "r²SCAN+rVV10 relaxation of a slab in our DFT code, 3 runs (126 to 266 atoms): 89 to 1,594 s each on 16 vCPUs (AMD EPYC).", "r²SCAN+rVV10 single point of a slab in our DFT code, 3 runs (126 to 266 atoms): 33 to 240 s each on 16 vCPUs (AMD EPYC)."]}